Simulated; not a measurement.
{"formula": "NaBi3O4At2", "space_group": "Amm2", "property": "band gap", "method": {"name": "HSE06, without phonons or spin–orbit coupling, but for the values that name the coupling", "program": "dft", "known_error": "In our tests on 56 compounds of Tl, Pb or Bi, HSE06 without spin–orbit coupling missed the measured gap by 0.5 eV on average, and was usually too wide."}, "notes": ["The change that spin–orbit coupling makes to the gap is from HSE06 made self-consistent with it.", "The gap with the coupling is the one to compare with measurement.", "In our tests on 16 gaps under 4 eV, HSE06 with the coupling was 0.2 eV narrower than measured on average, and it can be 1 eV narrower in an ionic crystal.", "Coordinates of k are in the reciprocal axes of the conventional cell.", "The remaining notes are on the crystal's structure and ground state.", "Nearly all the compounds of At from which the hull is built are copies of like elements' compounds, so a missing competing phase is likelier than usual.", "Spin–orbit coupling, left out unless a result names it, is strong in At. In our r²SCAN tests it raised four astatides' formation energies by 0.2 eV per At atom, lowered KAtF₄'s by as much, and narrowed the astatides' gaps by up to 0.9 eV.", "The ground state's two gaps alone don't show whether spin–orbit coupling has inverted the bands."], "caution": "Some of these results are doubtful; see the notes after them.", "values": {"band_gap_eV": 1.81, "gap_type": "indirect", "valence_top_at": "zone-boundary point k = (0.5, 0.5, 0.5)", "conduction_bottom_at": "zone-boundary point k = (0, 0, 1)", "least_direct_gap_eV": 2.33, "least_direct_gap_at": "zone-boundary point k = (0, 0, 1)", "band_gap_with_spin_orbit_eV": 0.95, "least_direct_gap_with_spin_orbit_eV": 1.01}, "structure": {"cell": {"a": 5.697, "b": 5.716, "c": 13.752}, "sites": [["Na", "2a", 0, 0, 0], ["Bi", "2a", 0, 0, 0.3399], ["Bi", "2b", 0.5, 0, 0.4981], ["Bi", "2b", 0.5, 0, 0.8413], ["O", "8f", 0.2595, 0.2392, 0.4169], ["At", "2a", 0, 0, 0.6777], ["At", "2b", 0.5, 0, 0.1642]], "relaxed_in": "r²SCAN", "starting_structure": "a guess, made by putting other elements into another crystal's structure, with its cell estimated from like compounds, by learned potentials and a fit to DFT's volumes"}, "ground_state": {"method": "r²SCAN", "program": "dft", "energy_above_hull_meV_per_atom": 0, "band_gap_eV": 1.48, "band_gap_with_spin_orbit_eV": 0.68, "magnetic_order": "none"}, "notes_on_the_results": {"notes": ["In so narrow a gap the coupling may have inverted the bands, which this calculation doesn't check."]}, "run_times": {"this_property": ["HSE06 single point with band energies, 3 runs (10 atoms): from 22 s (36 k-points, bands at 1 k-point) to 27 s (90 k-points, bands at 3 k-points) on 16 vCPUs, summing to 73 s.", "HSE06+SOC single point with band energies (10 atoms, 48 k-points, bands at 1 k-point): 2.2 min on 32 vCPUs (AMD EPYC).", "Together these used 89 vCPU-minutes."]}}